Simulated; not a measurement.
{"formula": "V7Ru5", "space_group": "Cmmm", "property": "plasma frequency and Fermi velocity", "method": {"name": "r²SCAN", "program": "The DFT code and BoltzTraP2 26.3.1", "known_error": "In our tests on 28 metals, its plasma frequencies missed the measured ones by 13% in the median and were mostly too high, most of all in the magnets Fe and FeSn, at 1.7 and 2.6 times the measured."}, "notes": ["BoltzTraP2 interpolated the bands from 4048 irreducible k-points. The sums over the Fermi surface are at 300 K, without spin–orbit coupling. The plasma frequency is Drude's, unscreened. All electrons are taken to have one mean free path λ, which isn't calculated. Correlations that make electrons heavier are left out.", "These are the figures of the magnetic order that is given, and can change much with that order."], "caution": "The crystal's structure or ground state is in some doubt; see the notes after the results.", "structure": {"cell": {"a": 4.217, "b": 12.672, "c": 5.969}, "sites": [["V", "2a", 0, 0, 0], ["V", "4l", 0, 0.5, 0.2454], ["V", "8n", 0, 0.1631, 0.2463], ["Ru", "2d", 0, 0, 0.5], ["Ru", "4i", 0, 0.3321, 0], ["Ru", "4j", 0, 0.3321, 0.5]], "relaxed_in": "r²SCAN", "starting_structure": "a guess, made by putting other elements into another crystal's structure, and relaxing or resizing it with learned potentials"}, "values": {"plasma_frequency_eV": 4.26, "rms_fermi_velocity_1e5_m_per_s": 3.17, "resistivity_times_mean_free_path_1e-16_ohm_m2": 9.81, "lowest_plasma_frequency_eV": 4.14, "highest_plasma_frequency_eV": 4.37, "resistivity_times_mean_free_path_along_best_axis_1e-16_ohm_m2": 9.23, "resistivity_times_mean_free_path_along_worst_axis_1e-16_ohm_m2": 10.6, "spin_polarisation_of_current_percent": 6}, "ground_state": {"method": "r²SCAN", "program": "dft", "energy_above_hull_meV_per_atom": 5, "magnetic_order": "ferrimagnetic"}, "notes_on_the_results": {"notes": ["The plasma frequency is 4.37 eV along c, 4.26 along a and 4.14 along b, with a root mean square of 4.26.", "The resistivity times λ is 9.23 × 10⁻¹⁶ Ω m² along c, 9.72 along a and 10.6 along b, with a harmonic mean of 9.81.", "The mean plasma frequency is 3.10 eV for the majority spin and 2.92 eV for the minority spin, which add in squares. In these sums the two spins have 0.76 and 0.16 states per eV and atom, with root-mean-square velocities of 2.54 and 5.16 × 10⁵ m/s. With one relaxation time, the current's spin polarisation is 6%, in favour of the majority spin.", "The remaining notes are on the crystal's structure and ground state.", "DFT often gives a metal weak moments that the real one lacks, so this one's may not be real."]}, "run_times": {"this_property": ["r²SCAN single point with band energies, 21 runs (12 atoms, 540 k-points, spin-polarised): from 26 s (bands at 99 k-points) to 49 s (bands at 450 k-points) on 16 vCPUs (AMD EPYC), summing to 13 min.", "BoltzTraP2, band interpolation and Boltzmann transport, 4 runs (12 atoms, 23 bands): from 9 s (99 irreducible k-points) to 28 s (1,530 irreducible k-points) on 4 vCPUs (AMD EPYC), summing to 58 s.", "BoltzTraP2, band interpolation and Boltzmann transport (12 atoms, 23 bands, 4,048 irreducible k-points): 70 s on 32 vCPUs (AMD EPYC).", "Together these used 4.1 vCPU-hours."]}}